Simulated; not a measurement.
{"series": "On ZnF₂(110) with one added ZnF₂ unit, one Zn atom takes one PMe₃ after another", "what_changes": "their number", "about": "These values are gathered from the members' own records, and the series may have further members that aren't given here. A pair of members is compared in the methods that have both. The methods disagree on it if two put it in opposite orders, each by more than any stated margin, and it's otherwise too close to tell if one is within that margin. Signs are counted likewise. A percentage is null where the mean size is within the margin. Agreement between methods doesn't show that they're right.", "quantities": [{"quantity": "the energy to take up the last ligand, in eV", "methods_and_checks": ["A model of a step in thermal atomic layer etching. Materials and reagents are varied systematically, so this pair needn't be a known or workable etch. Each value is the energy of its equation's right side less the left, so a large positive one is a very unfavourable step. What isn't in square brackets is a gas. Each gas is the one written molecule, though some would condense or form dimers, as those of Al and Ga do strongly. Plane-wave PAW DFT, with no zero-point terms. Learned potentials proposed the structures, r²SCAN+rVV10 converged them, and any other method is a single point on those. RPBE has no dispersion term, so can put a state that dispersion binds, as it does a large adsorbed molecule, far too high. This sort of step hasn't been checked against measurements on surfaces. With two or more ligands on the atom, one search alone can miss a far lower form. "], "members": [{"member": "1", "note": "[surface] + PMe₃ → [Zn with 1 PMe₃]. PMe₃ is trimethylphosphine. By a learned potential, the surface with 1 PMe₃ on its Zn atom is metastable by about 0.3 eV.", "r²SCAN+rVV10": -2.0, "HSE06-D3(BJ)": -1.98, "rev-vdW-DF2": -1.9, "RPBE": -1.39, "ωB97M-V": -1.88}, {"member": "2", "note": "[Zn with 1 PMe₃] + PMe₃ → [Zn with 2 PMe₃]. PMe₃ is trimethylphosphine. By a learned potential, the surface with 2 PMe₃ on its Zn atom is metastable by about 0.6 eV.", "r²SCAN+rVV10": -1.12, "HSE06-D3(BJ)": -1.23, "rev-vdW-DF2": -1.1, "RPBE": -0.59, "ωB97M-V": -1.04}], "agreement": {"margin": 0.03, "all methods but RPBE": {"on_each_member's_sign": {"agree": 2, "disagree": 0}, "on_each_pair's_order": {"agree": 1, "disagree": 0}}, "all methods": {"on_each_member's_sign": {"agree": 2, "disagree": 0}, "on_each_pair's_order": {"agree": 1, "disagree": 0}}, "HSE06-D3(BJ) against r²SCAN+rVV10": {"on_each_member's_sign": {"agree": 2, "disagree": 0}, "on_each_pair's_order": {"agree": 1, "disagree": 0}, "mean_difference": -0.045, "mean_absolute_difference_as_percent_of_the_mean_size": 4.2, "mean_absolute_difference_in_changes_between_members_as_percent_of_their_mean_size": 14.8}, "rev-vdW-DF2 against r²SCAN+rVV10": {"on_each_member's_sign": {"agree": 2, "disagree": 0}, "on_each_pair's_order": {"agree": 1, "disagree": 0}, "mean_difference": 0.06, "mean_absolute_difference_as_percent_of_the_mean_size": 3.8, "mean_absolute_difference_in_changes_between_members_as_percent_of_their_mean_size": 9.1}, "ωB97M-V against r²SCAN+rVV10": {"on_each_member's_sign": {"agree": 2, "disagree": 0}, "on_each_pair's_order": {"agree": 1, "disagree": 0}, "mean_difference": 0.1, "mean_absolute_difference_as_percent_of_the_mean_size": 6.4, "mean_absolute_difference_in_changes_between_members_as_percent_of_their_mean_size": 4.5}, "RPBE against r²SCAN+rVV10": {"on_each_member's_sign": {"agree": 2, "disagree": 0}, "on_each_pair's_order": {"agree": 1, "disagree": 0}, "mean_difference": 0.57, "mean_absolute_difference_as_percent_of_the_mean_size": 36.5, "mean_absolute_difference_in_changes_between_members_as_percent_of_their_mean_size": 9.1}}}, {"quantity": "the energy for the atom to leave with its ligands, in eV", "methods_and_checks": ["A model of a step in thermal atomic layer etching. Materials and reagents are varied systematically, so this pair needn't be a known or workable etch. Each value is the energy of its equation's right side less the left, so a large positive one is a very unfavourable step. What isn't in square brackets is a gas. Each gas is the one written molecule, though some would condense or form dimers, as those of Al and Ga do strongly. Plane-wave PAW DFT, with no zero-point terms. Learned potentials proposed the structures, r²SCAN+rVV10 converged them, and any other method is a single point on those. RPBE has no dispersion term, so can put a state that dispersion binds, as it does a large adsorbed molecule, far too high. This sort of step hasn't been checked against measurements on surfaces. With two or more ligands on the atom, one search alone can miss a far lower form. "], "members": [{"member": "1", "note": "[Zn with 1 PMe₃] → [vacancy] + ZnF₂(PMe₃). By a learned potential, the surface with 1 PMe₃ on its Zn atom is metastable by about 0.3 eV.", "r²SCAN+rVV10": 3.43, "HSE06-D3(BJ)": 3.07, "rev-vdW-DF2": 2.75, "RPBE": 1.4, "ωB97M-V": 3.29}, {"member": "2", "note": "[Zn with 2 PMe₃] → [vacancy] + ZnF₂(PMe₃)₂. By a learned potential, the surface with 2 PMe₃ on its Zn atom is metastable by about 0.6 eV.", "r²SCAN+rVV10": 3.55, "HSE06-D3(BJ)": 3.41, "rev-vdW-DF2": 3.04, "RPBE": 1.5, "ωB97M-V": 3.48}], "agreement": {"margin": 0.03, "all methods but RPBE": {"on_each_member's_sign": {"agree": 2, "disagree": 0}, "on_each_pair's_order": {"agree": 1, "disagree": 0}}, "all methods": {"on_each_member's_sign": {"agree": 2, "disagree": 0}, "on_each_pair's_order": {"agree": 1, "disagree": 0}}, "HSE06-D3(BJ) against r²SCAN+rVV10": {"on_each_member's_sign": {"agree": 2, "disagree": 0}, "on_each_pair's_order": {"agree": 1, "disagree": 0}, "mean_difference": -0.25, "mean_absolute_difference_as_percent_of_the_mean_size": 7.2, "mean_absolute_difference_in_changes_between_members_as_percent_of_their_mean_size": 183.3}, "rev-vdW-DF2 against r²SCAN+rVV10": {"on_each_member's_sign": {"agree": 2, "disagree": 0}, "on_each_pair's_order": {"agree": 1, "disagree": 0}, "mean_difference": -0.595, "mean_absolute_difference_as_percent_of_the_mean_size": 17.0, "mean_absolute_difference_in_changes_between_members_as_percent_of_their_mean_size": 141.7}, "ωB97M-V against r²SCAN+rVV10": {"on_each_member's_sign": {"agree": 2, "disagree": 0}, "on_each_pair's_order": {"agree": 1, "disagree": 0}, "mean_difference": -0.105, "mean_absolute_difference_as_percent_of_the_mean_size": 3.0, "mean_absolute_difference_in_changes_between_members_as_percent_of_their_mean_size": 58.3}, "RPBE against r²SCAN+rVV10": {"on_each_member's_sign": {"agree": 2, "disagree": 0}, "on_each_pair's_order": {"agree": 1, "disagree": 0}, "mean_difference": -2.04, "mean_absolute_difference_as_percent_of_the_mean_size": 58.5, "mean_absolute_difference_in_changes_between_members_as_percent_of_their_mean_size": 16.7}}}, {"quantity": "the energy of the whole removal from this site, in eV", "methods_and_checks": ["A model of a step in thermal atomic layer etching. Materials and reagents are varied systematically, so this pair needn't be a known or workable etch. Each value is the energy of its equation's right side less the left, so a large positive one is a very unfavourable step. What isn't in square brackets is a gas. Each gas is the one written molecule, though some would condense or form dimers, as those of Al and Ga do strongly. Plane-wave PAW DFT, with no zero-point terms. Learned potentials proposed the structures, r²SCAN+rVV10 converged them, and any other method is a single point on those. RPBE has no dispersion term, so can put a state that dispersion binds, as it does a large adsorbed molecule, far too high. This sort of step hasn't been checked against measurements on surfaces. With two or more ligands on the atom, one search alone can miss a far lower form. "], "members": [{"member": "1", "note": "[surface] + PMe₃ → [vacancy] + ZnF₂(PMe₃).", "r²SCAN+rVV10": 1.43, "HSE06-D3(BJ)": 1.09, "rev-vdW-DF2": 0.85, "RPBE": 0.01, "ωB97M-V": 1.41}, {"member": "2", "note": "[surface] + 2 PMe₃ → [vacancy] + ZnF₂(PMe₃)₂.", "r²SCAN+rVV10": 0.44, "HSE06-D3(BJ)": 0.2, "rev-vdW-DF2": 0.04, "RPBE": -0.47, "ωB97M-V": 0.57}], "agreement": {"margin": 0.03, "all methods but RPBE": {"on_each_member's_sign": {"agree": 2, "disagree": 0}, "on_each_pair's_order": {"agree": 1, "disagree": 0}}, "all methods": {"on_each_member's_sign": {"agree": 0, "disagree": 1, "too_close_to_tell": 1}, "on_each_pair's_order": {"agree": 1, "disagree": 0}}, "HSE06-D3(BJ) against r²SCAN+rVV10": {"on_each_member's_sign": {"agree": 2, "disagree": 0}, "on_each_pair's_order": {"agree": 1, "disagree": 0}, "mean_difference": -0.29, "mean_absolute_difference_as_percent_of_the_mean_size": 31.0, "mean_absolute_difference_in_changes_between_members_as_percent_of_their_mean_size": 10.1}, "rev-vdW-DF2 against r²SCAN+rVV10": {"on_each_member's_sign": {"agree": 2, "disagree": 0}, "on_each_pair's_order": {"agree": 1, "disagree": 0}, "mean_difference": -0.49, "mean_absolute_difference_as_percent_of_the_mean_size": 52.4, "mean_absolute_difference_in_changes_between_members_as_percent_of_their_mean_size": 18.2}, "ωB97M-V against r²SCAN+rVV10": {"on_each_member's_sign": {"agree": 2, "disagree": 0}, "on_each_pair's_order": {"agree": 1, "disagree": 0}, "mean_difference": 0.055, "mean_absolute_difference_as_percent_of_the_mean_size": 8.0, "mean_absolute_difference_in_changes_between_members_as_percent_of_their_mean_size": 15.2}, "RPBE against r²SCAN+rVV10": {"on_each_member's_sign": {"agree": 0, "disagree": 1, "too_close_to_tell": 1}, "on_each_pair's_order": {"agree": 1, "disagree": 0}, "mean_difference": -1.17, "mean_absolute_difference_as_percent_of_the_mean_size": 124.6, "mean_absolute_difference_in_changes_between_members_as_percent_of_their_mean_size": 51.5}}}, {"quantity": "the energy of the whole removal from the bulk crystal, in eV", "methods_and_checks": ["A model of a step in thermal atomic layer etching. Materials and reagents are varied systematically, so this pair needn't be a known or workable etch. Each value is the energy of its equation's right side less the left, so a large positive one is a very unfavourable step. What isn't in square brackets is a gas. Each gas is the one written molecule, though some would condense or form dimers, as those of Al and Ga do strongly. Plane-wave PAW DFT, with no zero-point terms. Learned potentials proposed the structures, r²SCAN+rVV10 converged them, and any other method is a single point on those. RPBE has no dispersion term, so can put a state that dispersion binds, as it does a large adsorbed molecule, far too high. This sort of step hasn't been checked against measurements on surfaces. With two or more ligands on the atom, one search alone can miss a far lower form. "], "members": [{"member": "1", "note": "[Zn's share of the crystal] + PMe₃ → ZnF₂(PMe₃).", "r²SCAN+rVV10": 1.72, "HSE06-D3(BJ)": 1.51, "rev-vdW-DF2": 1.23, "RPBE": 0.56, "ωB97M-V": 1.73}, {"member": "2", "note": "[Zn's share of the crystal] + 2 PMe₃ → ZnF₂(PMe₃)₂.", "r²SCAN+rVV10": 0.73, "HSE06-D3(BJ)": 0.62, "rev-vdW-DF2": 0.42, "RPBE": 0.07, "ωB97M-V": 0.89}], "agreement": {"margin": 0.03, "all methods but RPBE": {"on_each_member's_sign": {"agree": 2, "disagree": 0}, "on_each_pair's_order": {"agree": 1, "disagree": 0}}, "all methods": {"on_each_member's_sign": {"agree": 2, "disagree": 0}, "on_each_pair's_order": {"agree": 1, "disagree": 0}}, "HSE06-D3(BJ) against r²SCAN+rVV10": {"on_each_member's_sign": {"agree": 2, "disagree": 0}, "on_each_pair's_order": {"agree": 1, "disagree": 0}, "mean_difference": -0.16, "mean_absolute_difference_as_percent_of_the_mean_size": 13.1, "mean_absolute_difference_in_changes_between_members_as_percent_of_their_mean_size": 10.1}, "rev-vdW-DF2 against r²SCAN+rVV10": {"on_each_member's_sign": {"agree": 2, "disagree": 0}, "on_each_pair's_order": {"agree": 1, "disagree": 0}, "mean_difference": -0.4, "mean_absolute_difference_as_percent_of_the_mean_size": 32.7, "mean_absolute_difference_in_changes_between_members_as_percent_of_their_mean_size": 18.2}, "ωB97M-V against r²SCAN+rVV10": {"on_each_member's_sign": {"agree": 2, "disagree": 0}, "on_each_pair's_order": {"agree": 1, "disagree": 0}, "mean_difference": 0.085, "mean_absolute_difference_as_percent_of_the_mean_size": 6.9, "mean_absolute_difference_in_changes_between_members_as_percent_of_their_mean_size": 15.2}, "RPBE against r²SCAN+rVV10": {"on_each_member's_sign": {"agree": 2, "disagree": 0}, "on_each_pair's_order": {"agree": 1, "disagree": 0}, "mean_difference": -0.91, "mean_absolute_difference_as_percent_of_the_mean_size": 74.3, "mean_absolute_difference_in_changes_between_members_as_percent_of_their_mean_size": 50.5}}}]}